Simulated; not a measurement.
{"formula": "TiMn4Pt15", "space_group": "P4/mmm", "property": "magnetic ground state among collinear orders", "method": {"name": "r²SCAN", "program": "dft", "known_error": "On metals of V to Ni other than oxides and halides in our tests, it told rightly whether a magnet has a net moment or is an antiferromagnet in 82 of 96, made strong magnets' net moments 14% too large on average, and gave moments to 13 of 22 that have no magnetic order. Its competing phases and elements may have used any of our builds. Put on one zero, their energies agreed within 0.13 meV per atom in nine of ten, but about one magnetic run in fifty ended in another state."}, "notes": ["The moments are spins alone, and a site's is that within a sphere whose radius is about 0.4 of its atom's shortest bond.", "A label such as Mn1 counts that element's sites, in the structure's order.", "The values with spin–orbit coupling rest on a further run, with no atom moved and the spins started along c. All the others leave it out.", "The polarisation is averaged over about 0.1 eV.", "Moments that are too large can reverse the polarisation's sign, as they do in iron.", "In our tests r²SCAN made most magnetic metals' net moments too large, a few by over half. A weak moment can be several times too large, and even a large one may not be real."], "caution": "Some of these results are doubtful; see the notes after them.", "structure": {"cell": {"a": 3.912, "c": 19.556}, "sites": [["Ti", "1a", 0, 0, 0], ["Mn", "2g", 0, 0, 0.2016], ["Mn", "2g", 0, 0, 0.4002], ["Pt", "1c", 0.5, 0.5, 0], ["Pt", "2e", 0, 0.5, 0.5], ["Pt", "2h", 0.5, 0.5, 0.1996], ["Pt", "2h", 0.5, 0.5, 0.4001], ["Pt", "4i", 0, 0.5, 0.0985], ["Pt", "4i", 0, 0.5, 0.3003]], "relaxed_in": "r²SCAN", "starting_structure": "a guess, made by putting other elements into another crystal's structure, and relaxing or resizing it with learned potentials"}, "values": {"magnetic_order": "ferromagnetic", "kind_of_order_is_decided_in_this_method": false, "net_moment_μB_per_formula_unit": 18.61, "magnetisation_T": 0.72, "site_moments_μB": {"Ti": -0.04, "Mn1": 4.11, "Mn2": 4.05, "Pt1": 0.06, "Pt2": 0.22, "Pt3": 0.16, "Pt4": 0.23, "Pt5": 0.1, "Pt6": 0.21}, "spin_polarisation_at_fermi_level_percent": 21, "with_spin_orbit": {"sizes_of_spin_moments_μB": {"Mn": 4.07, "Pt": {"from": 0.05, "to": 0.2}}, "net_spin_moment_μB_per_formula_unit": 18.33}, "without_it_on_the_same_k_points": {"sizes_of_spin_moments_μB": {"Mn": 4.09, "Pt": {"from": 0.04, "to": 0.21}}, "net_spin_moment_μB_per_formula_unit": 18.44}, "list_of_orders": [{"order": "parallel spins", "energy_meV_per_magnetic_atom": 0}, {"order": "spins opposed in none of the Mn1–Mn2 pairs at 3.89 Å, none of the Mn2–Mn2 pairs at 3.91 Å and all of the Mn1–Mn1 pairs at 7.89 Å", "energy_meV_per_magnetic_atom": 2.3}, {"order": "spins opposed in half of the Mn1–Mn2 pairs at 3.89 Å, none of the Mn2–Mn2 pairs at 3.91 Å and all of the Mn1–Mn1 pairs at 7.89 Å", "energy_meV_per_magnetic_atom": 13.1}, {"order": "spins opposed in all of the Mn1–Mn2 pairs at 3.89 Å, none of the Mn2–Mn2 pairs at 3.91 Å and none of the Mn1–Mn1 pairs at 7.89 Å", "energy_meV_per_magnetic_atom": 29}]}, "ground_state": {"method": "r²SCAN", "program": "dft", "energy_above_hull_meV_per_atom": 2}, "notes_on_the_results": {"notes": ["By their coarse meshes of k-points, the list's energies can be several meV off.", "The magnetic order is undecided, since the lowest states are too close to rank with confidence. One of them has opposed spins and no net moment, and the values are for another.", "This is the lowest state found from 27 collinear starts. The list's distances and energies, per Mn, are from rougher runs with fewer k-points, on the structure relaxed from parallel spins. With the two compared states relaxed and with the full k-points, the best other state lies 3.7 meV per Mn higher. The list leaves out further states, from +23 up."]}}